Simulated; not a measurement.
{"material": "F-43m BP(110) on Pnma Zr₃N₄(100)", "family": "junctions of semiconductors and insulators", "design": {"substrate": "Zr3N4", "film": "BP", "fit": 1}, "method": "One abrupt interface between two stoichiometric slabs in vacuum, at 0 K, with the film strained to the substrate. Indices are on the axes of each space group's standard setting. Each crystal was relaxed beforehand in r²SCAN+rVV10 in VASP. The learned potential PET-MAD ranked its faces and endings, and with D3 chose the arrangement, and but for magnetic metals and some other magnets set the film's thinning and inner displacements and each slab's far face, which DFT holds as they are. r²SCAN+rVV10 in our DFT code (PAW, 480 eV, dipole correction) relaxed up to 6 Å on each side of the interface, and the same atoms of each slab alone, for up to three pairs of endings. The values are those of the pair with the highest work of separation less the cost of its two cuts, which is the potential's less what the bare slabs gain in DFT. Band edges are those of the unstrained bulk crystals in HSE06, plus any spin–orbit shift from r²SCAN in VASP, lined up by the atoms' potentials in each slab's middle, and followed to the interface along any field there.", "check_against_measurements": {"summary": "The valence offsets were compared with published measurements on 103 pairs, whatever face was measured, and the conduction offsets on 40, many of them derived from measured gaps. They were 0.91 and 0.93 eV off (root mean square). Half of the valence offsets were within 0.38 eV, but 19 missed by over 1 eV, and the worst by 3.9 eV. Sorted afterwards, those with a face that is said to be made neutral by a partly filled plane, or with a warning of a field, did no better than predicting no change, and those with a gap of over 6 eV were about 1.2 eV off. The work and the dipole are unchecked. About a fifth of the library was added after this comparison: most of its magnets, ordered alloys and semimetals, every crystal of over 24 atoms, and those with Pr, Nd or a noble gas.", "properties": {"valence offset": {"bar": "missed, with a mean error in a change of 0.92 eV, against a bar of 0.35 and 1.76 for predicting no change", "least_change_taken_as_resolved": "0.95 eV"}, "conduction offset": {"bar": "missed, with a mean error in a change of 0.70 eV, against a bar of 0.35 and 1.42 for predicting no change", "least_change_taken_as_resolved": "0.95 eV"}}}, "known_limit": "Our DFT code often warns that a k-mesh, which is shifted off Γ, lacks the crystal's symmetry. For 107 bulk crystals with that warning, the HSE06 gaps were within 0.1 eV of VASP's. Its effect on the slabs is untested.", "warnings": ["Only those faces of Zr₃N₄ that have small cells were tried, so it may have one of lower energy.", "Nothing tests how far the two crystals would react in time, or whether this interface could be grown. Other faces, endings or oxygen contents can give very different values."], "caution": "Some of these results are doubtful; see the notes after them.", "substrate": {"formula": "Zr3N4", "space_group": "Pnma", "lattice_lengths_A": [9.764, 3.279, 10.813], "face": "(100)", "cells_in_the_ending": 1, "outer_planes_before_relaxing": "ZrN, N at 0.9 Å, ZrN at 1.3 Å, Zr at 1.6 Å (the cut goes through a plane of ZrN₂, and leaves it partly filled, with ZrN)", "on_the_relaxed_bare_face": "each element's outermost atom lies at a depth of 0.0 Å for N and 0.3 Å for Zr", "hse06_gap_eV": 1.95, "r2scan_rvv10_gap_without_spin_orbit_coupling_eV": 1.4, "spin_orbit_coupling_included": true, "bare_ionisation_energy_eV": 5.27, "bare_electron_affinity_eV": 3.31}, "film": {"formula": "BP", "space_group": "F-43m", "lattice_lengths_A": [4.527, 4.527, 4.527], "face": "(110)", "cells_in_the_ending": 1, "outer_planes_before_relaxing": "BP, BP at 1.6 Å", "on_the_relaxed_bare_face": "each element's outermost atom lies at a depth of 0.0 Å for P and 0.5 Å for B", "note": "The lattice lengths are the unstrained crystal's, and the bare levels the strained film's.", "hse06_gap_eV": 1.95, "r2scan_rvv10_gap_without_spin_orbit_coupling_eV": 1.38, "spin_orbit_coupling_included": false, "bare_ionisation_energy_eV": 6.02, "bare_electron_affinity_eV": 4.07}, "fit": "5 cells of BP(110) on 2 of Zr₃N₄(100), with [1-10] along [010], in 70.9 Å² and 280 atoms; the film is strained by +2.5% and −4.5% in the plane and +1.1% along its normal", "values": {"valence_offset_eV": 0.59, "conduction_offset_eV": 0.59, "work_of_separation_J_per_m2": 1.44, "shortest_distance_across_A": 1.53, "interface_dipole_eV": 1.35, "alignment": "staggered (type II), with the lower conduction edge in Zr₃N₄ and the higher valence edge in BP"}, "standard_errors": {}, "definitions": {"valence_offset_eV": "The film's valence edge less the substrate's.", "conduction_offset_eV": "The film's conduction edge less the substrate's.", "work_of_separation_J_per_m2": "The energy to part the interface into two relaxed slabs, with the film still strained.", "shortest_distance_across_A": "The shortest distance between an atom of the substrate and one of the film.", "interface_dipole_eV": "How far joining raises the film's levels against the substrate's, from where a common vacuum level puts them."}, "search": ["the learned potential PET-MAD, with D3's dispersion, relaxed 48 placings of 3 pairs of endings, and has a work of separation of 1.51 J/m² for this one", "Zr₃N₄ ends, before relaxing and in one cell of its face, in ZrN, N at 0.9 Å, ZrN at 1.3 Å, Zr at 1.6 Å (the cut goes through a plane of ZrN₂, and leaves it partly filled, with ZrN)", "BP ends, before relaxing and in one cell of its face, in BP, BP at 1.6 Å"], "other_endings": ["in the same DFT with Zr₃N₄ ending in N, Zr at 0.7 Å, ZrN at 1.1 Å, N at 1.5 Å (the cut goes through a plane of N₂, and leaves it partly filled, with N), which ranks 0.06 J/m² behind: valence offset +0.77 eV, conduction offset +0.77 eV, dipole +1.37 eV and work of separation 1.46 J/m², with a bare ionisation energy of 5.43 eV for Zr₃N₄ and B–N nearest across (its joined cell's furthest atom, of N, moved 1.68 Å; less sure, for next to no gap in the joined cell, states deep in a bare slab's gap and a rearranged joined cell)", "in the same DFT with Zr₃N₄ ending in ZrN, N at 1.2 Å, ZrN at 1.6 Å, Zr at 1.9 Å (the cut goes through a plane of ZrN₂, and leaves it partly filled, with ZrN), which ranks 0.81 J/m² behind: valence offset +0.17 eV, conduction offset +0.16 eV, dipole +0.41 eV and work of separation 0.61 J/m², with a bare ionisation energy of 5.78 eV for Zr₃N₄ and P–N nearest across (its joined cell's furthest atom, of Zr, moved 0.76 Å; less sure, for next to no gap in the joined cell and states deep in a bare slab's gap)"], "bonding": "shortest distance across 1.53 Å (B–N, the film's atom first); contacts within 1.17 times their covalent radii and 0.7 Å of both atoms' shortest: B–N 1.4 per nm² at 1.53 Å, P–N 1.4 per nm² at 1.60 Å, P–Zr 4.2 per nm² at 2.48–3.07 Å, B–Zr 2.8 per nm² at 2.62–2.66 Å", "structure": {"cell_A": [[3.279, 0.0, 0.0], [0.0, 21.627, 0.0], [0.0, 0.0, 60.48]], "symbols": "N Zr N Zr N Zr N N Zr N Zr N Zr N N Zr N Zr N Zr N N Zr N Zr N Zr N N Zr N Zr N Zr N N Zr N Zr N Zr N N Zr N Zr N Zr N N Zr N Zr N Zr N N Zr N Zr N Zr N N Zr N Zr N Zr N N Zr N Zr N Zr N N Zr N Zr N Zr N N Zr N Zr N Zr N N Zr N Zr N Zr N N Zr N Zr N Zr N N Zr N Zr N Zr N N Zr N Zr N Zr N N Zr N Zr N Zr N N Zr N Zr N Zr N N Zr N Zr N Zr N B P B P B P B P B P B P B P B P B P B P B P B P B P B P B P B P B P B P B P B P B P B P B P B P B P B P B P B P B P B P B P B P B P B P B P B P B P B P B P B P B P B P B P B P B P B P B P B P B P B P B P B P B P B P B P B P B P B P B P B P B P B P B P B P B P B P B P B P B P B P", "substrate_atoms": 140, "positions_from_the_learned_potential_A": [[0.82, 2.45, 6.57], [2.46, 3.73, 6.83], [0.82, 5.27, 7.54], [2.45, 0.95, 7.78], [0.81, 10.53, 7.79], [2.46, 6.61, 8.42], [2.46, 3.0, 8.81], [0.82, 7.79, 9.0], [0.82, 4.03, 9.64], [2.45, 0.34, 9.86], [0.81, 9.83, 9.74], [2.46, 5.62, 10.25], [0.82, 7.1, 11.19], [2.46, 8.49, 11.23], [0.82, 3.07, 11.47], [2.46, 1.53, 11.57], [0.82, 0.2, 12.39], [2.46, 4.4, 12.75], [0.82, 5.71, 12.79], [2.46, 9.47, 13.12], [2.46, 2.44, 13.74], [0.82, 8.37, 13.84], [0.82, 1.35, 14.47], [2.46, 5.1, 14.8], [0.82, 6.42, 14.84], [2.46, 10.62, 15.19], [0.82, 9.22, 16.05], [2.46, 7.73, 16.11], [0.82, 2.32, 16.36], [2.46, 3.81, 16.42], [0.82, 5.21, 17.28], [2.46, 1.01, 17.63], [0.82, 10.51, 17.67], [2.46, 6.75, 18.0], [2.46, 2.96, 18.63], [0.82, 7.85, 18.73], [0.82, 4.06, 19.35], [2.46, 0.3, 19.68], [0.82, 9.8, 19.72], [2.46, 5.6, 20.08], [0.82, 7.0, 20.94], [2.46, 8.49, 20.99], [0.82, 3.09, 21.25], [2.46, 1.6, 21.3], [0.82, 0.2, 22.16], [2.46, 4.4, 22.51], [0.82, 5.71, 22.55], [2.46, 9.47, 22.88], [2.46, 2.44, 23.51], [0.82, 8.37, 23.61], [0.82, 1.35, 24.23], [2.46, 5.1, 24.56], [0.82, 6.42, 24.61], [2.46, 10.62, 24.96], [0.82, 9.28, 25.79], [2.45, 7.74, 25.89], [0.81, 2.32, 26.14], [2.46, 3.73, 26.16], [0.81, 5.17, 27.14], [2.46, 0.95, 27.53], [0.88, 10.44, 27.51], [2.37, 6.8, 27.74], [2.44, 2.97, 28.39], [0.77, 7.83, 28.62], [0.83, 4.1, 28.97], [2.46, 0.17, 29.51], [0.9, 9.91, 29.74], [2.38, 5.57, 29.79], [0.58, 6.9, 30.51], [2.51, 8.5, 31.05], [0.82, 13.26, 6.57], [2.46, 14.54, 6.83], [0.82, 16.08, 7.54], [2.45, 11.76, 7.78], [0.81, 21.34, 7.79], [2.46, 17.43, 8.42], [2.46, 13.81, 8.81], [0.82, 18.6, 9.0], [0.82, 14.84, 9.64], [2.45, 11.15, 9.86], [0.81, 20.65, 9.74], [2.46, 16.43, 10.25], [0.82, 17.92, 11.19], [2.46, 19.3, 11.23], [0.82, 13.88, 11.47], [2.46, 12.35, 11.57], [0.82, 11.01, 12.39], [2.46, 15.21, 12.75], [0.82, 16.52, 12.79], [2.46, 20.28, 13.12], [2.46, 13.26, 13.74], [0.82, 19.18, 13.84], [0.82, 12.16, 14.47], [2.46, 15.92, 14.8], [0.82, 17.23, 14.84], [2.46, 21.43, 15.19], [0.82, 20.03, 16.05], [2.46, 18.54, 16.11], [0.82, 13.13, 16.36], [2.46, 14.62, 16.42], [0.82, 16.02, 17.28], [2.46, 11.82, 17.63], [0.82, 21.32, 17.67], [2.46, 17.57, 18.0], [2.46, 13.78, 18.63], [0.82, 18.66, 18.73], [0.82, 14.87, 19.35], [2.46, 11.12, 19.68], [0.82, 20.62, 19.72], [2.46, 16.42, 20.08], [0.82, 17.82, 20.94], [2.46, 19.31, 20.99], [0.82, 13.9, 21.25], [2.46, 12.41, 21.3], [0.82, 11.01, 22.16], [2.46, 15.21, 22.51], [0.82, 16.52, 22.55], [2.46, 20.28, 22.88], [2.46, 13.26, 23.51], [0.82, 19.18, 23.61], [0.82, 12.16, 24.23], [2.46, 15.92, 24.56], [0.82, 17.23, 24.61], [2.46, 21.43, 24.96], [0.82, 20.07, 25.75], [2.46, 18.55, 25.9], [0.82, 13.12, 26.12], [2.46, 14.52, 26.15], [0.82, 15.97, 27.11], [2.52, 11.74, 27.59], [0.82, 21.28, 27.41], [2.46, 17.59, 27.79], [2.46, 13.78, 28.36], [0.82, 18.56, 28.7], [0.82, 14.91, 28.93], [2.54, 11.1, 29.55], [0.82, 20.62, 29.48], [2.47, 16.36, 29.68], [0.86, 17.47, 30.69], [1.04, 19.4, 31.3], [0.97, 5.83, 53.44], [2.61, 4.92, 53.91], [2.62, 3.92, 52.15], [0.98, 7.18, 52.12], [0.97, 6.08, 50.49], [2.61, 5.0, 50.51], [2.61, 3.92, 48.89], [0.97, 7.17, 48.89], [0.97, 6.08, 47.27], [2.61, 5.0, 47.27], [2.61, 3.92, 45.65], [0.97, 7.17, 45.65], [0.97, 6.08, 44.03], [2.61, 5.0, 44.03], [2.61, 3.92, 42.42], [0.97, 7.17, 42.41], [0.97, 6.08, 40.8], [2.61, 5.0, 40.8], [2.61, 3.92, 39.18], [0.97, 7.17, 39.18], [0.98, 6.09, 37.6], [2.62, 5.02, 37.6], [2.62, 3.89, 36.03], [0.98, 7.19, 36.01], [0.97, 6.02, 34.5], [2.61, 4.99, 34.45], [2.62, 3.76, 33.02], [1.01, 7.08, 32.96], [0.97, 10.16, 53.44], [2.61, 9.25, 53.91], [2.62, 8.24, 52.15], [0.98, 11.5, 52.12], [0.97, 10.4, 50.49], [2.61, 9.33, 50.51], [2.61, 8.24, 48.89], [0.97, 11.49, 48.89], [0.97, 10.41, 47.27], [2.61, 9.33, 47.27], [2.61, 8.24, 45.65], [0.97, 11.49, 45.65], [0.97, 10.41, 44.03], [2.61, 9.33, 44.03], [2.61, 8.24, 42.42], [0.97, 11.49, 42.41], [0.97, 10.41, 40.8], [2.61, 9.33, 40.8], [2.61, 8.24, 39.18], [0.97, 11.49, 39.18], [0.97, 10.4, 37.55], [2.61, 9.33, 37.54], [2.62, 8.27, 35.9], [0.97, 11.46, 35.91], [0.99, 10.41, 34.24], [2.63, 9.33, 34.2], [2.6, 8.16, 32.54], [0.95, 11.44, 32.43], [0.97, 14.48, 53.44], [2.61, 13.57, 53.91], [2.62, 12.57, 52.15], [0.98, 15.83, 52.12], [0.97, 14.73, 50.49], [2.61, 13.65, 50.51], [2.61, 12.57, 48.89], [0.97, 15.82, 48.89], [0.97, 14.73, 47.27], [2.61, 13.66, 47.27], [2.61, 12.57, 45.65], [0.97, 15.82, 45.65], [0.97, 14.73, 44.03], [2.61, 13.66, 44.03], [2.61, 12.57, 42.42], [0.97, 15.82, 42.41], [0.97, 14.73, 40.8], [2.61, 13.66, 40.8], [2.61, 12.57, 39.18], [0.97, 15.82, 39.18], [0.97, 14.73, 37.55], [2.61, 13.65, 37.56], [2.61, 12.54, 35.96], [0.96, 15.82, 35.92], [0.95, 14.68, 34.31], [2.59, 13.62, 34.32], [2.59, 12.33, 32.93], [0.94, 15.69, 32.63], [0.97, 18.81, 53.44], [2.61, 17.9, 53.91], [2.62, 16.89, 52.15], [0.98, 20.15, 52.12], [0.97, 19.05, 50.49], [2.61, 17.98, 50.51], [2.61, 16.89, 48.89], [0.97, 20.14, 48.89], [0.97, 19.06, 47.27], [2.61, 17.98, 47.27], [2.61, 16.89, 45.65], [0.97, 20.14, 45.65], [0.97, 19.06, 44.03], [2.61, 17.98, 44.03], [2.61, 16.89, 42.42], [0.97, 20.14, 42.41], [0.97, 19.06, 40.8], [2.61, 17.98, 40.8], [2.61, 16.89, 39.18], [0.97, 20.14, 39.18], [0.97, 19.06, 37.56], [2.61, 17.98, 37.55], [2.6, 16.9, 35.92], [0.97, 20.15, 35.94], [0.97, 19.06, 34.33], [2.6, 17.96, 34.25], [2.57, 16.8, 32.71], [1.01, 20.22, 32.7], [0.97, 1.51, 53.44], [2.61, 0.6, 53.91], [2.62, 21.22, 52.15], [0.98, 2.85, 52.12], [0.97, 1.75, 50.49], [2.61, 0.67, 50.51], [2.61, 21.22, 48.89], [0.97, 2.84, 48.89], [0.97, 1.76, 47.27], [2.61, 0.68, 47.27], [2.61, 21.22, 45.65], [0.97, 2.84, 45.65], [0.97, 1.76, 44.03], [2.61, 0.68, 44.03], [2.61, 21.22, 42.42], [0.97, 2.84, 42.41], [0.97, 1.76, 40.8], [2.61, 0.68, 40.8], [2.61, 21.22, 39.18], [0.97, 2.84, 39.18], [0.97, 1.74, 37.58], [2.61, 0.68, 37.58], [2.61, 21.24, 35.97], [0.98, 2.84, 35.98], [0.98, 1.83, 34.3], [2.63, 0.76, 34.36], [2.65, 21.12, 33.01], [0.98, 2.88, 32.51]], "relaxed_positions_A": [[0.82, 2.45, 6.57], [2.46, 3.73, 6.83], [0.82, 5.27, 7.54], [2.45, 0.95, 7.78], [0.81, 10.53, 7.79], [2.46, 6.61, 8.42], [2.46, 3.0, 8.81], [0.82, 7.79, 9.0], [0.82, 4.03, 9.64], [2.45, 0.34, 9.86], [0.81, 9.83, 9.74], [2.46, 5.62, 10.25], [0.82, 7.1, 11.19], [2.46, 8.49, 11.23], [0.82, 3.07, 11.47], [2.46, 1.53, 11.57], [0.82, 0.2, 12.39], [2.46, 4.4, 12.75], [0.82, 5.71, 12.79], [2.46, 9.47, 13.12], [2.46, 2.44, 13.74], [0.82, 8.37, 13.84], [0.82, 1.35, 14.47], [2.46, 5.1, 14.8], [0.82, 6.42, 14.84], [2.46, 10.62, 15.19], [0.82, 9.22, 16.05], [2.46, 7.73, 16.11], [0.82, 2.32, 16.36], [2.46, 3.81, 16.42], [0.82, 5.21, 17.28], [2.46, 1.01, 17.63], [0.82, 10.51, 17.67], [2.46, 6.75, 18.0], [2.46, 2.96, 18.63], [0.82, 7.85, 18.73], [0.82, 4.06, 19.35], [2.46, 0.3, 19.68], [0.82, 9.8, 19.72], [2.46, 5.6, 20.08], [0.82, 7.0, 20.94], [2.46, 8.49, 20.99], [0.82, 3.09, 21.25], [2.46, 1.6, 21.3], [0.82, 0.2, 22.16], [2.46, 4.4, 22.51], [0.82, 5.71, 22.55], [2.46, 9.47, 22.88], [2.46, 2.44, 23.51], [0.82, 8.37, 23.61], [0.82, 1.35, 24.23], [2.46, 5.1, 24.56], [0.82, 6.42, 24.61], [2.46, 10.62, 24.96], [0.83, 9.28, 25.84], [2.46, 7.74, 25.86], [0.82, 2.34, 26.12], [2.46, 3.73, 26.13], [0.83, 5.2, 27.08], [2.46, 0.97, 27.54], [0.85, 10.47, 27.52], [2.44, 6.81, 27.72], [2.46, 3.0, 28.36], [0.81, 7.86, 28.56], [0.82, 4.14, 28.93], [2.47, 0.19, 29.51], [0.87, 9.97, 29.74], [2.47, 5.6, 29.73], [0.74, 6.96, 30.49], [2.49, 8.46, 31.03], [0.82, 13.26, 6.57], [2.46, 14.54, 6.83], [0.82, 16.08, 7.54], [2.45, 11.76, 7.78], [0.81, 21.34, 7.79], [2.46, 17.43, 8.42], [2.46, 13.81, 8.81], [0.82, 18.6, 9.0], [0.82, 14.84, 9.64], [2.45, 11.15, 9.86], [0.81, 20.65, 9.74], [2.46, 16.43, 10.25], [0.82, 17.92, 11.19], [2.46, 19.3, 11.23], [0.82, 13.88, 11.47], [2.46, 12.35, 11.57], [0.82, 11.01, 12.39], [2.46, 15.21, 12.75], [0.82, 16.52, 12.79], [2.46, 20.28, 13.12], [2.46, 13.26, 13.74], [0.82, 19.18, 13.84], [0.82, 12.16, 14.47], [2.46, 15.92, 14.8], [0.82, 17.23, 14.84], [2.46, 21.43, 15.19], [0.82, 20.03, 16.05], [2.46, 18.54, 16.11], [0.82, 13.13, 16.36], [2.46, 14.62, 16.42], [0.82, 16.02, 17.28], [2.46, 11.82, 17.63], [0.82, 21.32, 17.67], [2.46, 17.57, 18.0], [2.46, 13.78, 18.63], [0.82, 18.66, 18.73], [0.82, 14.87, 19.35], [2.46, 11.12, 19.68], [0.82, 20.62, 19.72], [2.46, 16.42, 20.08], [0.82, 17.82, 20.94], [2.46, 19.31, 20.99], [0.82, 13.9, 21.25], [2.46, 12.41, 21.3], [0.82, 11.01, 22.16], [2.46, 15.21, 22.51], [0.82, 16.52, 22.55], [2.46, 20.28, 22.88], [2.46, 13.26, 23.51], [0.82, 19.18, 23.61], [0.82, 12.16, 24.23], [2.46, 15.92, 24.56], [0.82, 17.23, 24.61], [2.46, 21.43, 24.96], [0.83, 20.06, 25.78], [2.47, 18.55, 25.9], [0.82, 13.13, 26.11], [2.46, 14.53, 26.14], [0.83, 15.99, 27.09], [2.49, 11.77, 27.58], [0.83, 21.32, 27.4], [2.48, 17.57, 27.81], [2.47, 13.8, 28.35], [0.84, 18.58, 28.68], [0.83, 14.91, 28.94], [2.51, 11.14, 29.57], [0.83, 20.63, 29.47], [2.49, 16.36, 29.68], [0.87, 17.49, 30.71], [0.93, 19.45, 31.29], [0.92, 5.83, 53.48], [2.56, 4.92, 53.95], [2.57, 3.91, 52.19], [0.93, 7.17, 52.16], [0.93, 6.07, 50.53], [2.57, 5.0, 50.55], [2.56, 3.92, 48.93], [0.92, 7.16, 48.93], [0.92, 6.08, 47.31], [2.56, 5.0, 47.31], [2.56, 3.92, 45.69], [0.92, 7.16, 45.69], [0.92, 6.08, 44.07], [2.56, 5.0, 44.07], [2.56, 3.92, 42.45], [0.92, 7.16, 42.45], [0.92, 6.08, 40.84], [2.56, 5.0, 40.84], [2.56, 3.92, 39.22], [0.92, 7.16, 39.22], [0.92, 6.09, 37.63], [2.56, 5.02, 37.64], [2.56, 3.89, 36.08], [0.92, 7.19, 36.03], [0.92, 6.01, 34.54], [2.56, 4.97, 34.49], [2.56, 3.71, 33.08], [0.92, 7.01, 32.96], [0.92, 10.15, 53.48], [2.56, 9.25, 53.95], [2.57, 8.24, 52.19], [0.93, 11.5, 52.16], [0.93, 10.4, 50.53], [2.57, 9.32, 50.55], [2.56, 8.24, 48.93], [0.92, 11.49, 48.93], [0.92, 10.4, 47.31], [2.56, 9.33, 47.31], [2.56, 8.24, 45.69], [0.92, 11.49, 45.69], [0.92, 10.4, 44.07], [2.56, 9.33, 44.07], [2.56, 8.24, 42.45], [0.92, 11.49, 42.45], [0.92, 10.4, 40.84], [2.56, 9.33, 40.84], [2.56, 8.24, 39.22], [0.92, 11.49, 39.22], [0.92, 10.41, 37.58], [2.56, 9.33, 37.57], [2.56, 8.26, 35.92], [0.92, 11.46, 35.93], [0.93, 10.39, 34.26], [2.57, 9.3, 34.19], [2.53, 8.11, 32.51], [0.91, 11.41, 32.45], [0.92, 14.48, 53.48], [2.56, 13.57, 53.95], [2.57, 12.57, 52.19], [0.93, 15.83, 52.16], [0.93, 14.72, 50.53], [2.57, 13.65, 50.55], [2.56, 12.57, 48.93], [0.92, 15.82, 48.93], [0.92, 14.73, 47.31], [2.56, 13.65, 47.31], [2.56, 12.57, 45.69], [0.92, 15.82, 45.69], [0.92, 14.73, 44.07], [2.56, 13.65, 44.07], [2.56, 12.57, 42.45], [0.92, 15.82, 42.45], [0.92, 14.73, 40.84], [2.56, 13.65, 40.84], [2.56, 12.57, 39.22], [0.92, 15.82, 39.22], [0.92, 14.74, 37.58], [2.56, 13.65, 37.59], [2.56, 12.54, 35.98], [0.92, 15.81, 35.93], [0.91, 14.69, 34.32], [2.55, 13.62, 34.34], [2.55, 12.3, 32.96], [0.9, 15.68, 32.63], [0.92, 18.81, 53.48], [2.56, 17.9, 53.95], [2.57, 16.89, 52.19], [0.93, 20.15, 52.16], [0.93, 19.05, 50.53], [2.57, 17.97, 50.55], [2.56, 16.89, 48.93], [0.92, 20.14, 48.93], [0.92, 19.05, 47.31], [2.56, 17.98, 47.31], [2.56, 16.89, 45.69], [0.92, 20.14, 45.69], [0.92, 19.05, 44.07], [2.56, 17.98, 44.07], [2.56, 16.89, 42.45], [0.92, 20.14, 42.45], [0.92, 19.05, 40.84], [2.56, 17.98, 40.84], [2.56, 16.89, 39.22], [0.92, 20.14, 39.22], [0.92, 19.05, 37.6], [2.56, 17.96, 37.58], [2.56, 16.9, 35.93], [0.92, 20.13, 35.97], [0.92, 19.06, 34.35], [2.56, 17.95, 34.25], [2.54, 16.83, 32.67], [0.93, 20.23, 32.69], [0.92, 1.5, 53.48], [2.56, 0.6, 53.95], [2.57, 21.22, 52.19], [0.93, 2.85, 52.16], [0.93, 1.75, 50.53], [2.57, 0.67, 50.55], [2.56, 21.22, 48.93], [0.92, 2.84, 48.93], [0.92, 1.75, 47.31], [2.56, 0.68, 47.31], [2.56, 21.22, 45.69], [0.92, 2.84, 45.69], [0.92, 1.75, 44.07], [2.56, 0.68, 44.07], [2.56, 21.22, 42.45], [0.92, 2.84, 42.45], [0.92, 1.75, 40.84], [2.56, 0.68, 40.84], [2.56, 21.22, 39.22], [0.92, 2.84, 39.22], [0.92, 1.73, 37.62], [2.56, 0.67, 37.63], [2.56, 21.21, 36.03], [0.92, 2.83, 36.03], [0.93, 1.8, 34.37], [2.57, 0.73, 34.43], [2.57, 21.12, 33.04], [0.92, 2.8, 32.57]], "largest_force_eV_per_A": 0.063}, "notes_on_the_results": {"warnings": ["Zr₃N₄'s bare levels, and so the dipole, are those of its partly filled plane, and may be far from a real surface's. So may the line-up, where the crystals hardly bond.", "Alone, the slab of BP has states deep in its gap, as a face that isn't fully reconstructed does. Its bare levels, the dipole and the work may therefore be far from a real surface's, and so may the line-up where the crystals hardly bond.", "The joined cell has next to no gap in r²SCAN, so the offsets depend on how the states there are filled.", "The joined cell has rearranged, moving an atom of N in Zr₃N₄ by 1.6 Å, and another search could end elsewhere.", "The crystals have begun to react or mix, and the values include that. These atoms have lost at least half of their shortest bonds to their own crystal, and are bonded to the other: 1 N of Zr₃N₄ (from Zr to P)."]}, "run_times": ["structure search with the learned potential PET-MAD and D3 (280 atoms): 859 s on 16 vCPUs (AMD EPYC).", "r²SCAN+rVV10 potentials and edges of a bulk crystal in our DFT code, 2 runs (2 to 28 atoms): 6 s each on 16 vCPUs (AMD EPYC, Intel Xeon).", "HSE06 band edges of a bulk crystal in our DFT code (28 atoms): 8 s on 60 vCPUs (Intel Xeon).", "HSE06 band edges of a bulk crystal in our DFT code (2 atoms): 7 s on 16 vCPUs (Intel Xeon).", "r²SCAN+rVV10 relaxation of a slab in our DFT code, 6 runs (140 to 280 atoms): 347 to 3,134 s each on 16 vCPUs (Intel Xeon).", "r²SCAN+rVV10 single point of a slab in our DFT code, 3 runs (280 atoms): 396 to 426 s each on 60 vCPUs (Intel Xeon).", "r²SCAN+rVV10 single point of a slab in our DFT code, 4 runs (140 atoms): 121 to 255 s each on 16 vCPUs (Intel Xeon).", "r²SCAN+rVV10 relaxation of a slab in our DFT code (280 atoms): 1,906 s on 60 vCPUs (Intel Xeon)."]}